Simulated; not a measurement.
{"material": "P3₂21 SiO₂(10-10) on Pnnm RuAs₂(010)", "family": "junctions of semiconductors and insulators", "design": {"substrate": "RuAs2", "film": "SiO2", "fit": 1}, "method": "One abrupt interface between two stoichiometric slabs in vacuum, at 0 K, with the film strained to the substrate. Indices are on the axes of each space group's standard setting. Each crystal was relaxed beforehand in r²SCAN+rVV10 in VASP. The learned potential PET-MAD ranked its faces and endings, and with D3 chose the arrangement, and but for magnetic metals and some other magnets set the film's thinning and inner displacements and each slab's far face, which DFT holds as they are. r²SCAN+rVV10 in our DFT code (PAW, 480 eV, dipole correction) relaxed up to 6 Å on each side of the interface, and the same atoms of each slab alone, for up to three pairs of endings. The values are those of the pair with the highest work of separation less the cost of its two cuts, which is the potential's less what the bare slabs gain in DFT. That pair's bare film is then compared, by its shape, with a table, made once beforehand, of the substrates that this library's calculations relaxed for the same cut of its face. Here the most like of them lies clearly above the lowest in a cell that tiles this one, of those with no more paired anions. So the film is also started from that lowest slab, strained to fit, and relaxed and run in the same way as the search's. It ends 0.71 J/m² lower, so the work of separation, the film's bare levels and the dipole are that film's. The field that carries the film's band edges to the interface in the joined cell is still fitted with the search's own film. Band edges are those of the unstrained bulk crystals in HSE06, plus any spin–orbit shift, lined up by the atoms' potentials in each slab's middle, and followed to the interface along any field there. The spin–orbit shifts of RuAs₂ are from r²SCAN in VASP.", "check_against_measurements": {"summary": "The valence offsets were compared with published measurements on 103 pairs, whatever face was measured, and the conduction offsets on 40, many of them derived from measured gaps. They were 0.91 and 0.93 eV off (root mean square). Half of the valence offsets were within 0.38 eV, but 19 missed by over 1 eV, and the worst by 3.9 eV. Sorted afterwards, those with a face that is said to be made neutral by a partly filled plane, or with a warning of a field, did no better than predicting no change, and those with a gap of over 6 eV were about 1.2 eV off. The work and the dipole are unchecked. About a fifth of the library was added after this comparison: most of its magnets, ordered alloys and semimetals, every crystal of over 24 atoms, and those with Pr, Nd or a noble gas.", "properties": {"valence offset": {"bar": "missed, with a mean error in a change of 0.92 eV, against a bar of 0.35 and 1.76 for predicting no change", "least_change_taken_as_resolved": "0.95 eV"}, "conduction offset": {"bar": "missed, with a mean error in a change of 0.70 eV, against a bar of 0.35 and 1.42 for predicting no change", "least_change_taken_as_resolved": "0.95 eV"}}}, "warnings": ["Nothing tests how far the two crystals would react in time, or whether this interface could be grown. Other faces, endings or oxygen contents can give very different values."], "caution": "Some of these results are doubtful; see the notes after them.", "substrate": {"formula": "RuAs2", "space_group": "Pnnm", "lattice_lengths_A": [5.427, 6.193, 2.992], "face": "(010)", "cells_in_the_ending": 1, "outer_planes_before_relaxing": "As, Ru at 0.8 Å, As at 1.7 Å", "on_the_relaxed_bare_face": "each element's outermost atom lies at a depth of 0.0 Å for As and 1.0 Å for Ru", "hse06_gap_eV": 0.94, "r2scan_rvv10_gap_without_spin_orbit_coupling_eV": 0.62, "spin_orbit_coupling_included": true, "bare_ionisation_energy_eV": 5.84, "bare_electron_affinity_eV": 4.9}, "film": {"formula": "SiO2", "space_group": "P3_221", "lattice_lengths_A": [4.874, 4.874, 5.383], "face": "(10-10)", "cells_in_the_ending": 1, "outer_planes_before_relaxing": "O, SiO at 0.7 Å, SiO at 1.2 Å, O at 1.9 Å", "on_the_relaxed_bare_face": "each element's outermost atom lies at a depth of 0.0 Å for O and 1.2 Å for Si", "note": "The lattice lengths are the unstrained crystal's, and the bare levels the strained film's.", "hse06_gap_eV": 7.86, "r2scan_rvv10_gap_without_spin_orbit_coupling_eV": 6.59, "spin_orbit_coupling_included": false, "bare_ionisation_energy_eV": 9.41, "bare_electron_affinity_eV": 1.55}, "fit": "3 cells of SiO₂(10-10) on 5 of RuAs₂(010), with [0001] along [100], in 81.2 Å² and 255 atoms; the film is strained by +2.3% and +0.8% in the plane and −0.7% along its normal", "values": {"valence_offset_eV": -3.09, "conduction_offset_eV": 3.83, "work_of_separation_J_per_m2": 1.14, "shortest_distance_across_A": 2.11, "interface_dipole_eV": 0.48, "alignment": "straddling (type I), with the lower conduction edge in RuAs₂ and the higher valence edge in RuAs₂"}, "standard_errors": {}, "definitions": {"valence_offset_eV": "The film's valence edge less the substrate's.", "conduction_offset_eV": "The film's conduction edge less the substrate's.", "work_of_separation_J_per_m2": "The energy to part the interface into two relaxed slabs, with the film still strained.", "shortest_distance_across_A": "The shortest distance between an atom of the substrate and one of the film.", "interface_dipole_eV": "How far joining raises the film's levels against the substrate's, from where a common vacuum level puts them."}, "search": ["the learned potential PET-MAD, with D3's dispersion, relaxed 32 placings of 2 pairs of endings, and has a work of separation of 1.92 J/m² for this one, against its own bare slabs", "RuAs₂ ends, before relaxing and in one cell of its face, in As, Ru at 0.8 Å, As at 1.7 Å", "SiO₂ ends, before relaxing and in one cell of its face, in O, SiO at 0.7 Å, SiO at 1.2 Å, O at 1.9 Å", "SiO₂ is chiral, and the search may have laid it in either hand"], "other_endings": ["with SiO₂ ending in O, Si at 0.6 Å, O at 1.1 Å, O at 1.7 Å, the search's own cells rank 0.36 J/m² behind in the same DFT, and that pair was taken no further"], "bonding": "shortest distance across 2.11 Å (O–Ru, the film's atom first); contacts within 1.17 times their covalent radii and 0.7 Å of both atoms' shortest: O–Ru 4.9 per nm² at 2.11–2.42 Å, Si–As 3.7 per nm² at 2.39–2.47 Å", "structure": {"cell_A": [[0.0, 5.427, 0.0], [-14.958, 0.0, 0.0], [0.0, 0.0, 60.48]], "symbols": "As Ru As As Ru As As Ru As As Ru As As Ru As As Ru As As Ru As As Ru As As Ru As As Ru As As Ru As As Ru As As Ru As As Ru As As Ru As As Ru As As Ru As As Ru As As Ru As As Ru As As Ru As As Ru As As Ru As As Ru As As Ru As As Ru As As Ru As As Ru As As Ru As As Ru As As Ru As As Ru As As Ru As As Ru As As Ru As As Ru As As Ru As As Ru As As Ru As As Ru As O Si O O O Si Si O O O Si O O O Si Si O O O Si O O O Si Si O O O Si O O O Si Si O O O Si O O O Si Si O O O Si O O O Si Si O O O Si O O O Si Si O O O Si O O O Si Si O O O Si O O O Si Si O O O Si O O O Si Si O O O Si O O O Si Si O O O Si O O O Si Si O O O Si O O O Si Si O O O Si O O O Si Si O O O Si O O O Si Si O O", "substrate_atoms": 120, "positions_from_the_learned_potential_A": [[-11.96, 4.52, 7.51], [-10.47, 2.79, 8.45], [-11.96, 0.96, 9.16], [-10.46, 3.65, 10.63], [-11.96, 0.01, 11.44], [-10.46, 1.77, 12.27], [-11.97, 4.5, 13.7], [-10.47, 2.71, 14.53], [-11.97, 0.93, 15.36], [-10.47, 3.64, 16.8], [-11.97, 0.0, 17.63], [-10.47, 1.79, 18.45], [-11.97, 4.5, 19.9], [-10.47, 2.71, 20.72], [-11.97, 0.93, 21.55], [-10.47, 3.64, 22.99], [-11.97, 0.0, 23.82], [-10.47, 1.79, 24.65], [-11.96, 4.5, 26.09], [-10.47, 2.73, 26.95], [-11.96, 0.94, 27.74], [-10.49, 3.72, 29.29], [-12.16, 0.06, 29.94], [-10.63, 1.77, 30.84], [-8.97, 4.52, 7.51], [-7.48, 2.79, 8.45], [-8.97, 0.96, 9.16], [-7.47, 3.65, 10.63], [-8.97, 0.01, 11.44], [-7.47, 1.77, 12.27], [-8.98, 4.5, 13.7], [-7.48, 2.71, 14.53], [-8.98, 0.93, 15.36], [-7.48, 3.64, 16.8], [-8.98, 0.0, 17.63], [-7.48, 1.79, 18.45], [-8.98, 4.5, 19.9], [-7.48, 2.71, 20.72], [-8.98, 0.93, 21.55], [-7.48, 3.64, 22.99], [-8.98, 0.0, 23.82], [-7.48, 1.79, 24.65], [-8.99, 4.53, 26.12], [-7.49, 2.72, 26.92], [-8.99, 0.95, 27.82], [-7.46, 3.71, 29.17], [-8.88, 0.09, 30.08], [-7.29, 1.86, 30.81], [-5.98, 4.52, 7.51], [-4.49, 2.79, 8.45], [-5.98, 0.96, 9.16], [-4.48, 3.65, 10.63], [-5.98, 0.01, 11.44], [-4.48, 1.77, 12.27], [-5.98, 4.5, 13.7], [-4.49, 2.71, 14.53], [-5.98, 0.93, 15.36], [-4.49, 3.64, 16.8], [-5.98, 0.0, 17.63], [-4.49, 1.79, 18.45], [-5.98, 4.5, 19.9], [-4.49, 2.71, 20.72], [-5.98, 0.93, 21.55], [-4.49, 3.64, 22.99], [-5.98, 0.0, 23.82], [-4.49, 1.79, 24.65], [-5.99, 4.48, 26.06], [-4.48, 2.72, 26.88], [-5.98, 0.93, 27.69], [-4.48, 3.66, 29.13], [-5.95, 0.05, 29.86], [-4.47, 1.8, 30.74], [-2.99, 4.52, 7.51], [-1.5, 2.79, 8.45], [-2.98, 0.96, 9.16], [-1.49, 3.65, 10.63], [-2.99, 0.01, 11.44], [-1.49, 1.77, 12.27], [-2.99, 4.5, 13.7], [-1.5, 2.71, 14.53], [-2.99, 0.93, 15.36], [-1.5, 3.64, 16.8], [-2.99, 0.0, 17.63], [-1.5, 1.79, 18.45], [-2.99, 4.5, 19.9], [-1.5, 2.71, 20.72], [-2.99, 0.93, 21.55], [-1.5, 3.64, 22.99], [-2.99, 0.0, 23.82], [-1.5, 1.79, 24.65], [-2.99, 4.51, 26.08], [-1.5, 2.72, 26.91], [-2.99, 0.92, 27.73], [-1.49, 3.67, 29.19], [-3.02, 0.03, 29.95], [-1.49, 1.75, 30.75], [-14.96, 4.52, 7.51], [-13.46, 2.79, 8.45], [-14.95, 0.96, 9.16], [-13.46, 3.65, 10.63], [-14.95, 0.01, 11.44], [-13.46, 1.77, 12.27], [0.0, 4.5, 13.7], [-13.46, 2.71, 14.53], [0.0, 0.93, 15.36], [-13.46, 3.64, 16.8], [0.0, 0.0, 17.63], [-13.46, 1.79, 18.45], [0.0, 4.5, 19.9], [-13.46, 2.71, 20.72], [0.0, 0.93, 21.55], [-13.46, 3.64, 22.99], [0.0, 0.0, 23.82], [-13.46, 1.79, 24.65], [-0.01, 4.49, 26.07], [-13.47, 2.72, 26.85], [-0.02, 0.93, 27.71], [-13.49, 3.65, 29.05], [-14.87, 0.04, 29.9], [-13.55, 1.93, 30.71], [-14.22, 1.96, 52.97], [-9.7, 1.09, 51.84], [-14.05, 5.11, 51.38], [-10.87, 1.44, 50.78], [-12.13, 3.72, 50.24], [-13.55, 4.44, 49.99], [-11.06, 2.65, 49.7], [-14.62, 3.35, 49.46], [-13.42, 0.21, 48.91], [-11.55, 2.0, 48.31], [-12.48, 0.8, 47.73], [-11.55, 5.04, 47.17], [-13.43, 1.41, 46.58], [-14.55, 3.74, 46.02], [-11.02, 4.4, 45.78], [-13.52, 2.61, 45.5], [-12.06, 3.27, 45.27], [-10.94, 0.17, 44.7], [-14.05, 1.99, 44.11], [-10.0, 0.79, 43.54], [-14.04, 5.03, 42.98], [-10.94, 1.41, 42.39], [-12.06, 3.74, 41.83], [-13.52, 4.4, 41.59], [-11.02, 2.61, 41.31], [-14.55, 3.27, 41.07], [-13.43, 0.17, 40.51], [-11.56, 1.99, 39.92], [-12.49, 0.79, 39.35], [-11.55, 5.03, 38.78], [-13.43, 1.41, 38.19], [-14.55, 3.74, 37.63], [-11.02, 4.4, 37.4], [-13.53, 2.61, 37.11], [-12.07, 3.27, 36.88], [-10.9, 0.11, 36.27], [-14.09, 1.99, 35.73], [-9.95, 0.81, 35.18], [-13.81, 5.17, 34.41], [-10.92, 1.28, 33.97], [-12.77, 3.01, 33.33], [-13.84, 4.22, 33.08], [-11.27, 2.54, 33.04], [-0.4, 3.64, 33.05], [-13.55, 4.94, 31.68], [-4.25, 1.96, 52.97], [-14.68, 1.09, 51.84], [-4.08, 5.11, 51.38], [-0.9, 1.44, 50.78], [-2.16, 3.72, 50.24], [-3.58, 4.44, 49.99], [-1.09, 2.65, 49.7], [-4.64, 3.35, 49.46], [-3.44, 0.21, 48.91], [-1.58, 2.0, 48.31], [-2.51, 0.8, 47.73], [-1.58, 5.04, 47.17], [-3.46, 1.41, 46.58], [-4.58, 3.74, 46.02], [-1.05, 4.4, 45.78], [-3.55, 2.61, 45.5], [-2.09, 3.27, 45.27], [-0.96, 0.17, 44.7], [-4.08, 1.99, 44.11], [-0.03, 0.79, 43.54], [-4.07, 5.03, 42.98], [-0.97, 1.41, 42.39], [-2.09, 3.74, 41.83], [-3.54, 4.4, 41.59], [-1.05, 2.61, 41.31], [-4.58, 3.27, 41.07], [-3.46, 0.17, 40.51], [-1.59, 1.99, 39.92], [-2.52, 0.79, 39.35], [-1.58, 5.03, 38.78], [-3.46, 1.41, 38.19], [-4.58, 3.74, 37.63], [-1.05, 4.4, 37.4], [-3.56, 2.61, 37.11], [-2.11, 3.28, 36.88], [-0.87, 0.08, 36.23], [-4.15, 1.97, 35.76], [-14.89, 0.74, 35.1], [-3.95, 5.08, 34.49], [-0.94, 1.22, 33.92], [-2.93, 2.87, 33.5], [-3.85, 4.18, 33.14], [-1.46, 2.44, 33.03], [-5.4, 3.72, 32.85], [-3.15, 4.88, 31.92], [-9.23, 1.96, 52.97], [-4.71, 1.09, 51.84], [-9.06, 5.11, 51.38], [-5.89, 1.44, 50.78], [-7.15, 3.72, 50.24], [-8.56, 4.44, 49.99], [-6.07, 2.65, 49.7], [-9.63, 3.35, 49.46], [-8.43, 0.21, 48.91], [-6.57, 2.0, 48.31], [-7.5, 0.8, 47.73], [-6.57, 5.04, 47.17], [-8.44, 1.41, 46.58], [-9.57, 3.74, 46.02], [-6.04, 4.4, 45.78], [-8.53, 2.61, 45.5], [-7.07, 3.27, 45.27], [-5.95, 0.17, 44.7], [-9.06, 1.99, 44.11], [-5.01, 0.79, 43.54], [-9.06, 5.03, 42.98], [-5.95, 1.41, 42.39], [-7.07, 3.74, 41.83], [-8.53, 4.4, 41.59], [-6.04, 2.61, 41.31], [-9.57, 3.27, 41.07], [-8.44, 0.17, 40.51], [-6.57, 1.99, 39.92], [-7.51, 0.79, 39.35], [-6.57, 5.03, 38.78], [-8.44, 1.41, 38.19], [-9.57, 3.74, 37.63], [-6.04, 4.4, 37.4], [-8.54, 2.63, 37.14], [-7.07, 3.26, 36.89], [-5.92, 0.09, 36.23], [-9.2, 2.08, 35.79], [-4.97, 0.75, 35.1], [-8.77, 5.29, 34.62], [-5.89, 1.3, 33.87], [-7.82, 3.05, 33.73], [-8.79, 4.3, 33.34], [-6.48, 2.53, 33.03], [-10.34, 3.81, 33.3], [-8.33, 4.87, 31.96]], "relaxed_positions_A": [[-11.96, 4.52, 7.51], [-10.47, 2.79, 8.45], [-11.96, 0.96, 9.16], [-10.46, 3.65, 10.63], [-11.96, 0.01, 11.44], [-10.46, 1.77, 12.27], [-11.97, 4.5, 13.7], [-10.47, 2.71, 14.53], [-11.97, 0.93, 15.36], [-10.47, 3.64, 16.8], [-11.97, 0.0, 17.63], [-10.47, 1.79, 18.45], [-11.97, 4.5, 19.9], [-10.47, 2.71, 20.72], [-11.97, 0.93, 21.55], [-10.47, 3.64, 22.99], [-11.97, 0.0, 23.82], [-10.47, 1.79, 24.65], [-11.96, 4.49, 26.08], [-10.46, 2.73, 26.95], [-11.95, 0.92, 27.73], [-10.49, 3.71, 29.25], [-12.07, 0.05, 29.91], [-10.64, 1.8, 30.83], [-8.97, 4.52, 7.51], [-7.48, 2.79, 8.45], [-8.97, 0.96, 9.16], [-7.47, 3.65, 10.63], [-8.97, 0.01, 11.44], [-7.47, 1.77, 12.27], [-8.98, 4.5, 13.7], [-7.48, 2.71, 14.53], [-8.98, 0.93, 15.36], [-7.48, 3.64, 16.8], [-8.98, 0.0, 17.63], [-7.48, 1.79, 18.45], [-8.98, 4.5, 19.9], [-7.48, 2.71, 20.72], [-8.98, 0.93, 21.55], [-7.48, 3.64, 22.99], [-8.98, 0.0, 23.82], [-7.48, 1.79, 24.65], [-8.98, 4.52, 26.12], [-7.49, 2.71, 26.94], [-8.99, 0.95, 27.82], [-7.48, 3.71, 29.19], [-8.93, 0.12, 30.06], [-7.31, 1.84, 30.81], [-5.98, 4.52, 7.51], [-4.49, 2.79, 8.45], [-5.98, 0.96, 9.16], [-4.48, 3.65, 10.63], [-5.98, 0.01, 11.44], [-4.48, 1.77, 12.27], [-5.98, 4.5, 13.7], [-4.49, 2.71, 14.53], [-5.98, 0.93, 15.36], [-4.49, 3.64, 16.8], [-5.98, 0.0, 17.63], [-4.49, 1.79, 18.45], [-5.98, 4.5, 19.9], [-4.49, 2.71, 20.72], [-5.98, 0.93, 21.55], [-4.49, 3.64, 22.99], [-5.98, 0.0, 23.82], [-4.49, 1.79, 24.65], [-5.98, 4.48, 26.08], [-4.48, 2.71, 26.89], [-5.97, 0.92, 27.7], [-4.47, 3.62, 29.16], [-5.95, 0.05, 29.86], [-4.44, 1.78, 30.8], [-2.99, 4.52, 7.51], [-1.5, 2.79, 8.45], [-2.98, 0.96, 9.16], [-1.49, 3.65, 10.63], [-2.99, 0.01, 11.44], [-1.49, 1.77, 12.27], [-2.99, 4.5, 13.7], [-1.5, 2.71, 14.53], [-2.99, 0.93, 15.36], [-1.5, 3.64, 16.8], [-2.99, 0.0, 17.63], [-1.5, 1.79, 18.45], [-2.99, 4.5, 19.9], [-1.5, 2.71, 20.72], [-2.99, 0.93, 21.55], [-1.5, 3.64, 22.99], [-2.99, 0.0, 23.82], [-1.5, 1.79, 24.65], [-2.99, 4.49, 26.08], [-1.49, 2.71, 26.91], [-2.99, 0.91, 27.72], [-1.48, 3.66, 29.19], [-3.01, 0.03, 29.91], [-1.49, 1.75, 30.74], [-14.96, 4.52, 7.51], [-13.46, 2.79, 8.45], [-14.95, 0.96, 9.16], [-13.46, 3.65, 10.63], [-14.95, 0.01, 11.44], [-13.46, 1.77, 12.27], [0.0, 4.5, 13.7], [-13.46, 2.71, 14.53], [0.0, 0.93, 15.36], [-13.46, 3.64, 16.8], [0.0, 0.0, 17.63], [-13.46, 1.79, 18.45], [0.0, 4.5, 19.9], [-13.46, 2.71, 20.72], [0.0, 0.93, 21.55], [-13.46, 3.64, 22.99], [0.0, 0.0, 23.82], [-13.46, 1.79, 24.65], [-0.0, 4.49, 26.07], [-13.46, 2.71, 26.87], [-0.01, 0.92, 27.72], [-13.48, 3.64, 29.09], [-14.89, 0.05, 29.89], [-13.54, 1.88, 30.77], [-14.24, 1.95, 52.99], [-9.72, 1.07, 51.85], [-14.07, 5.1, 51.4], [-10.89, 1.43, 50.8], [-12.15, 3.71, 50.25], [-13.57, 4.43, 50.01], [-11.08, 2.63, 49.71], [-14.64, 3.34, 49.48], [-13.44, 0.2, 48.92], [-11.57, 1.98, 48.32], [-12.5, 0.79, 47.75], [-11.57, 5.02, 47.19], [-13.45, 1.4, 46.59], [-14.57, 3.73, 46.03], [-11.04, 4.39, 45.8], [-13.54, 2.6, 45.51], [-12.08, 3.26, 45.28], [-10.96, 0.16, 44.71], [-14.07, 1.97, 44.12], [-10.02, 0.78, 43.56], [-14.06, 5.02, 42.99], [-10.96, 1.4, 42.4], [-12.08, 3.73, 41.84], [-13.54, 4.39, 41.6], [-11.04, 2.6, 41.32], [-14.57, 3.26, 41.09], [-13.45, 0.16, 40.52], [-11.58, 1.97, 39.93], [-12.51, 0.78, 39.36], [-11.57, 5.02, 38.8], [-13.45, 1.4, 38.21], [-14.57, 3.73, 37.65], [-11.04, 4.39, 37.41], [-13.55, 2.6, 37.12], [-12.09, 3.26, 36.89], [-10.92, 0.11, 36.29], [-14.12, 1.98, 35.75], [-9.94, 0.78, 35.2], [-13.83, 5.11, 34.5], [-10.88, 1.22, 33.95], [-12.76, 2.96, 33.43], [-13.82, 4.19, 33.15], [-11.26, 2.51, 33.09], [-0.39, 3.61, 33.07], [-13.47, 4.9, 31.77], [-4.27, 1.95, 52.99], [-14.7, 1.07, 51.85], [-4.09, 5.1, 51.4], [-0.92, 1.43, 50.8], [-2.18, 3.71, 50.25], [-3.6, 4.43, 50.01], [-1.11, 2.63, 49.71], [-4.66, 3.34, 49.48], [-3.46, 0.2, 48.92], [-1.6, 1.98, 48.32], [-2.53, 0.79, 47.75], [-1.6, 5.02, 47.19], [-3.48, 1.4, 46.59], [-4.6, 3.73, 46.03], [-1.07, 4.39, 45.8], [-3.56, 2.6, 45.51], [-2.11, 3.26, 45.28], [-0.98, 0.16, 44.71], [-4.1, 1.97, 44.12], [-0.05, 0.78, 43.56], [-4.09, 5.02, 42.99], [-0.98, 1.4, 42.4], [-2.11, 3.73, 41.84], [-3.56, 4.39, 41.6], [-1.07, 2.6, 41.32], [-4.6, 3.26, 41.09], [-3.48, 0.16, 40.52], [-1.61, 1.97, 39.93], [-2.54, 0.78, 39.36], [-1.6, 5.02, 38.8], [-3.48, 1.4, 38.21], [-4.6, 3.73, 37.65], [-1.07, 4.39, 37.41], [-3.58, 2.6, 37.12], [-2.12, 3.26, 36.89], [-0.91, 0.08, 36.26], [-4.17, 1.96, 35.76], [-14.91, 0.72, 35.12], [-3.96, 5.06, 34.53], [-0.94, 1.19, 33.92], [-2.93, 2.86, 33.5], [-3.85, 4.17, 33.15], [-1.45, 2.42, 33.04], [-5.42, 3.71, 32.88], [-3.19, 4.89, 31.93], [-9.25, 1.95, 52.99], [-4.73, 1.07, 51.85], [-9.08, 5.1, 51.4], [-5.91, 1.43, 50.8], [-7.17, 3.71, 50.25], [-8.58, 4.43, 50.01], [-6.09, 2.63, 49.71], [-9.65, 3.34, 49.48], [-8.45, 0.2, 48.92], [-6.59, 1.98, 48.32], [-7.52, 0.79, 47.75], [-6.59, 5.02, 47.19], [-8.46, 1.4, 46.59], [-9.59, 3.73, 46.03], [-6.06, 4.39, 45.8], [-8.55, 2.6, 45.51], [-7.09, 3.26, 45.28], [-5.97, 0.16, 44.71], [-9.08, 1.97, 44.12], [-5.03, 0.78, 43.56], [-9.08, 5.02, 42.99], [-5.97, 1.4, 42.4], [-7.09, 3.73, 41.84], [-8.55, 4.39, 41.6], [-6.06, 2.6, 41.32], [-9.59, 3.26, 41.09], [-8.46, 0.16, 40.52], [-6.59, 1.97, 39.93], [-7.53, 0.78, 39.36], [-6.58, 5.02, 38.8], [-8.46, 1.4, 38.21], [-9.59, 3.73, 37.65], [-6.06, 4.39, 37.41], [-8.56, 2.61, 37.15], [-7.09, 3.25, 36.91], [-5.94, 0.09, 36.25], [-9.21, 2.07, 35.8], [-4.98, 0.73, 35.11], [-8.76, 5.24, 34.68], [-5.9, 1.27, 33.88], [-7.83, 3.02, 33.73], [-8.79, 4.28, 33.37], [-6.48, 2.5, 33.04], [-10.34, 3.78, 33.34], [-8.36, 4.9, 31.99]], "largest_force_eV_per_A": 0.014}, "notes_on_the_results": {"warnings": ["The joined cell has rearranged, moving an atom of O in SiO₂ by 1.2 Å, and another search could end elsewhere.", "Alone, the slab of SiO₂ has rearranged, moving an atom of O by 2.0 Å. Its bare levels are that slab's, and the work is measured against it.", "The joined cell is the search's own, and wasn't started again from the lower bare film, so it may not be the lowest. A lower one would have a higher work, and could have another line-up and dipole.", "The comparison with measurements had each search's own bare slabs and joined cell, so it doesn't test a work that is found this way.", "The comparison with measurements had no search of the whole zone, and took every spin–orbit shift from r²SCAN, so it doesn't test how the edges of RuAs₂ are found here."]}, "run_times": ["structure search with the learned potential PET-MAD and D3 (255 atoms): 666 s on 16 vCPUs (AMD EPYC).", "r²SCAN+rVV10 potentials and edges of a bulk crystal in our DFT code, 2 runs (6 to 9 atoms): 8 to 9 s each on 16 vCPUs (AMD EPYC).", "HSE06 band edges of a bulk crystal in our DFT code, 2 runs (6 to 9 atoms): 8 to 16 s each on 16 vCPUs (AMD EPYC).", "r²SCAN+rVV10 relaxation of a slab in our DFT code, 5 runs (120 to 255 atoms): 220 to 2,419 s each on 16 vCPUs (AMD EPYC, Intel Xeon).", "r²SCAN+rVV10 single point of a slab in our DFT code, 5 runs (120 to 255 atoms): 43 to 848 s each on 16 vCPUs (AMD EPYC, Intel Xeon).", "r²SCAN+rVV10 relaxation of the film that starts from the table's slab in our DFT code (135 atoms): 467 s on 16 vCPUs (Intel Xeon).", "r²SCAN+rVV10 single point of the film that starts from the table's slab in our DFT code (135 atoms): 141 s on 16 vCPUs (Intel Xeon).", "HSE06 band edges of RuAs₂, at listed points and over the zone, in our DFT code (6 atoms): 20 s on 16 vCPUs (Intel Xeon).", "HSE06 band edges of SiO₂, at listed points and over the zone, in our DFT code (9 atoms): 8 s on 16 vCPUs (AMD EPYC)."]}